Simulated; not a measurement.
{"film": "amorphous In–Ga–Zn oxide (In:Ga:Zn = 4:1:1)", "defect": "one H in an oxygen vacancy", "series": "Single H atoms in oxygen vacancies in amorphous In–Ga–Zn oxide (In:Ga:Zn = 4:1:1), from site to site", "method": "Plane-wave PAW DFT in our DFT code, at the one k-point (¼, ¼, ¼) and at the film's own fixed lattice. r²SCAN found the structures, with the middle of a smooth cutoff at 330 eV in the searches and then at 540 eV. HSE06, DD-PBE0 and HISS are single points at those structures, at 510 eV. DD-PBE0 has 1/ε∞ = 0.257 of exact exchange, by the film's calculated ε∞, and HISS is a double range-separated hybrid. An even number of electrons was relaxed without spin, and then tested for a lower magnetic state in r²SCAN, but in the hybrids only at saddles with a narrow gap. \"HSE06, relaxed\" is no single point, but has each structure converged again in HSE06. At each charge DFT relaxed starting structures about the site, and for a full shell that stayed there a learned potential proposed more. The lowest form at the site was taken, which needn't be the lowest in the cell. Where hops were searched, it then settled, step by step, into any lower minimum that it reaches with its electrons kept, either over less than 0.2 eV or, if that minimum is no hop away, by a way no higher than its lowest hop. Values are for the settled form unless they say otherwise. Only forms with the H on metal were searched, and a hydroxyl beside trapped electrons may lie lower. Further electrons count as the defect's if a metal within 4.2 Å of the H has a good share of them, so their trap may be a new bond beside it. Some starts at −1 moved metals or an O by 1 to 3 Å to make room for one, and how fast such a form arises is unknown. The learned potential followed up only the first round of those starts, and only where that gave a new or lower form. A hop moves an O or H by over 1.5 Å to another site, or changes what an H is bonded to. It keeps any trapped electrons at every minimum and saddle on its way, and in r²SCAN has a barrier back of at least 0.15 eV. Its barrier is r²SCAN's highest saddle over the start, with no zero-point energy or correction for images. Where it has several, those within 0.1 eV of that one were tested too, and some lower ones, as where its prefactor is large. Its rate adds the waiting time over any of them that lengthens the wait by a quarter or more in some method. An untested one may still be the slowest. A rate is along that one way, and counts no time in any minimum but the start. A hop's end may fall further. A single hop may be undone, so these aren't the activation energies of diffusion. Climbing-image nudged elastic bands (NEBs) ran towards the likeliest neighbouring minima. A saddle was sought at each hump, and any that converged was relaxed down both sides, until saddles, or NEBs with no hump, joined the two ends, or a few rounds had run. The lowest hops found are given, with each sort of end in turn. Rates are from harmonic transition-state theory with quantum modes and no thermal expansion, times Skodje and Truhlar's tunnelling factor for a parabolic barrier. A prefactor is one saddle's rate divided by exp(−barrier/kT), so it includes the zero-point energy, which the barrier leaves out. Every method's rate has r²SCAN's prefactor, in which any other mode within 15 cm⁻¹ of zero counts as 15. The modes are the whole cell's, at the lower cutoff. Structures and charges are r²SCAN's. In, Ga and Zn count as bonded to O within 2.65, 2.35 and 2.5 Å, and to H within 2.45, 2.2 and 2.25. A bond to O is broken or made if it passes that by 0.15 Å on both sides. Coordinates are in Å from the O, the vacant site, the H or the middle of two H.", "film's_making": "The film is modelled by 7 cubic, periodic and stoichiometric cells of 174 atoms, with no surface and no hydrogen of their own. A learned potential cooled each from a melt, at 10 K/ps from 1,900 to 700 K, at no pressure. 1 more of this film's cells was dropped for beginning to crystallise. r²SCAN relaxed the cells to zero pressure, though a cube keeps a shear stress of about 1 GPa, and aged them: it put a vacancy (neutral, and +2) or a proton at each O, or a hydride beside each metal atom, relaxed, undid that and relaxed again, and kept any form that was over 0.04 eV lower with no O–O or metal–metal bond. A wider search can still find lower ones. A sputtered or ALD film isn't made so, and its structure may differ.", "known_errors": "At 34 sites r²SCAN's search was repeated with twice the effort and another seed. Of their 50 lowest barriers, 37 stayed within 0.05 eV. The rest moved by a median of 24%, and three several-fold, mostly as the defect began in another form. At the full cutoff and with opposite finite differences, 12 hops' r²SCAN prefactors moved by 0.08 of a decade (root mean square; 20%), but the harmonic approximation itself wasn't tested. Converged again in cells eight times as large, in r²SCAN at the lower cutoff, 61 barriers moved by 0.10 eV (root mean square; 12% of their mean), and most where the defect rearranges the film widely. Nine more had saddles whose filled level lay over r²SCAN's conduction edge or within 0.3 eV of it, and at least four of those ionised. Even with their electrons kept at the defect, the nine fell by 25% on average (17% in HSE06 at those structures), and two by over 75%. At the same structures, 31 r²SCAN barriers differed in VASP by 0.05 eV (root mean square; 6%). Against the RPA at the same structures, 36 barriers of defects with H were on average 12% lower in r²SCAN, and 7 to 8% in HSE06 and DD-PBE0, while HISS's scattered by 12%. For 24 of bare vacancies, the root mean square difference was 5% in HSE06 and DD-PBE0, 10% in r²SCAN and 14% in HISS.", "lab_check": "We found no measured barrier or rate that is known to be this defect's, so these values are unchecked. Models of films' anneals and transistors' drift that were built on like calculations have missed their tests against measurements.", "cell": {"atoms": "In48 Ga12 Zn12 O102", "side_Å": 13.17, "film's_density_g/cm³": 6.37}, "site": "cell 5, site 165 (In4), an O that was chosen at random, apart from its cell's others", "charges": [{"charge": "+1", "start": {"vacant_O_site_in_the_perfect_film": {"its_metals_(and_how_many_O_each_has)": "In at 2.11 Å (5 O), In at 2.15 Å (6 O), In at 2.17 Å (6 O), In at 2.54 Å (6 O)", "Bader_charge_e": -1.28, "electron's_potential_energy_over_the_mean_at_O_eV": -0.23}, "hydrogen_is": "H on metal", "hydrogen": [{"nearest_O_Å": 2.806, "its_metals": "In at 1.93 Å (5 O), In at 2.08 Å (5 O)", "Bader_charge_e": -0.48}]}, "search": "36 relaxations at neighbouring places, 17 NEBs and 19 saddles", "hops": [{"hop": "from H on metal to a hydroxyl", "saddles_on_the_way": 2, "H_moves_Å": [2.84], "film's_change": {"furthest_move": "O by 0.81 Å", "move_over_0.5_Å": "1 O", "bonds_broken": "1 In–O", "bonds_made": "1 In–O"}, "saddle": {"its_unstable_mode_moves_most": "H", "hydrogen": [{"nearest_O_Å": 1.506, "its_metals": "In at 1.96 Å (4 O), In at 2.30 Å (5 O), In at 2.41 Å (5 O)", "Bader_charge_e": -0.12}], "atoms_within_3.5_Å_of_the_moving_H_xyz": "H 0.00 0.00 0.00; O 1.13 0.91 0.39; In -1.43 0.73 -1.12; In -0.07 -2.05 -1.05; In -0.05 1.16 2.11; O 1.66 -0.83 -1.95; O -1.28 2.43 0.27; In 2.77 -0.37 -0.27; O 0.11 1.76 -2.22; O 1.47 -2.49 0.39; O -1.05 -0.97 -2.63; O 0.64 -0.58 2.95; In 0.98 2.93 -0.49; O -2.06 0.84 2.60", "imaginary_wavenumber_cm⁻¹": 1217}, "end": {"hydrogen_is": "a hydroxyl", "hydrogen": [{"nearest_O_Å": 0.974, "next_O_Å": 2.19, "between_those_O_Å": 2.88, "nearest_O's_metals": "In at 2.21 Å (5 O), In at 2.26 Å (6 O), In at 2.26 Å (6 O)", "Bader_charge_e": 0.54}], "trapped_electrons": {"of_the_highest_filled_level": "In with 4 O has 18% (and gains 0.68 e), In with 5 O has 12% (and gains 0.37 e), In with 5 O has 5% (and gains 0.15 e)", "closest_of_those_metals": "In–In at 2.97 Å, against 3.17 in the perfect film"}}, "end_over_the_start_eV": {"r²SCAN": 0.1, "HSE06": 0.06, "DD-PBE0": 0.08, "HISS": 0.27, "HSE06, relaxed": 0.07}, "barrier_eV": {"r²SCAN": 1.17, "HSE06": 1.26, "DD-PBE0": 1.27, "HISS": 1.5, "HSE06, relaxed": 1.26}, "barrier's_range_across_methods": {"eV": 0.32, "percent_of_their_mean": 25}, "zero-point_change_eV": -0.05, "rates": {"100 °C": {"prefactor_THz": 40.0, "log10_of_the_rate_per_second": {"r²SCAN": -2.3, "HSE06": -3.4, "DD-PBE0": -3.6, "HISS": -6.6, "HSE06, relaxed": -3.3}, "range_in_decades": 4.4, "H's_rate_over_D's": 2.7}, "250 °C": {"prefactor_THz": 18.0, "log10_of_the_rate_per_second": {"r²SCAN": 1.9, "HSE06": 1.1, "DD-PBE0": 1.0, "HISS": -1.2, "HSE06, relaxed": 1.2}, "range_in_decades": 3.1, "H's_rate_over_D's": 1.8}, "400 °C": {"prefactor_THz": 13.0, "log10_of_the_rate_per_second": {"r²SCAN": 4.3, "HSE06": 3.7, "DD-PBE0": 3.6, "HISS": 1.9, "HSE06, relaxed": 3.7}, "range_in_decades": 2.4, "H's_rate_over_D's": 1.6}}}, {"hop": "from H on metal to a hydroxyl", "saddles_on_the_way": 1, "H_moves_Å": [2.17], "film's_change": {"furthest_move": "O by 0.88 Å", "move_over_0.5_Å": "1 O", "bonds_broken": "1 In–O", "bonds_made": "1 In–O"}, "saddle": {"its_unstable_mode_moves_most": "H", "hydrogen": [{"nearest_O_Å": 1.484, "its_metals": "In at 2.18 Å (5 O), In at 2.36 Å (5 O)", "Bader_charge_e": -0.09}], "atoms_within_3.5_Å_of_the_moving_H_xyz": "H 0.00 0.00 0.00; O 0.75 0.41 1.21; In 0.27 -0.81 -2.01; In -2.29 0.20 0.52; In 0.40 2.43 0.70; O 2.14 -1.24 -0.90; O -1.50 -0.90 2.08; In 2.39 -0.94 1.16; O -1.60 2.08 1.32; O 1.78 2.35 -0.82; In -0.06 0.11 3.24", "imaginary_wavenumber_cm⁻¹": 1339}, "end": {"hydrogen_is": "a hydroxyl", "hydrogen": [{"nearest_O_Å": 0.98, "next_O_Å": 1.94, "between_those_O_Å": 2.67, "nearest_O's_metals": "In at 2.21 Å (5 O), In at 2.22 Å (5 O), In at 2.23 Å (5 O)", "Bader_charge_e": 0.57}], "trapped_electrons": {"of_the_highest_filled_level": "In with 4 O has 19% (and gains 0.64 e), In with 5 O has 12% (and gains 0.37 e), In with 5 O has 5% (and gains 0.18 e)", "closest_of_those_metals": "In–In at 2.93 Å, against 3.17 in the perfect film"}}, "end_over_the_start_eV": {"r²SCAN": -0.12, "HSE06": -0.16, "DD-PBE0": -0.15, "HISS": 0.05, "HSE06, relaxed": -0.16}, "barrier_eV": {"r²SCAN": 1.22, "HSE06": 1.28, "DD-PBE0": 1.3, "HISS": 1.54, "HSE06, relaxed": 1.29}, "barrier's_range_across_methods": {"eV": 0.32, "percent_of_their_mean": 24}, "zero-point_change_eV": -0.06, "rates": {"100 °C": {"prefactor_THz": 240.0, "log10_of_the_rate_per_second": {"r²SCAN": -2.1, "HSE06": -2.9, "DD-PBE0": -3.2, "HISS": -6.4, "HSE06, relaxed": -3.0}, "range_in_decades": 4.3, "H's_rate_over_D's": 4.0}, "250 °C": {"prefactor_THz": 74.0, "log10_of_the_rate_per_second": {"r²SCAN": 2.1, "HSE06": 1.6, "DD-PBE0": 1.4, "HISS": -1.0, "HSE06, relaxed": 1.5}, "range_in_decades": 3.1, "H's_rate_over_D's": 2.1}, "400 °C": {"prefactor_THz": 50.0, "log10_of_the_rate_per_second": {"r²SCAN": 4.6, "HSE06": 4.1, "DD-PBE0": 4.0, "HISS": 2.2, "HSE06, relaxed": 4.1}, "range_in_decades": 2.4, "H's_rate_over_D's": 1.7}}}, {"hop": "H moves among the metals", "saddles_on_the_way": 1, "H_moves_Å": [2.92], "film's_change": {"furthest_move": "In by 0.41 Å"}, "saddle": {"its_unstable_mode_moves_most": "H", "hydrogen": [{"nearest_O_Å": 2.701, "its_metals": "In at 2.11 Å (5 O), In at 2.38 Å (4 O)", "Bader_charge_e": -0.46}], "atoms_within_3.5_Å_of_the_moving_H_xyz": "H 0.00 0.00 0.00; In 0.68 -1.26 1.54; In 0.43 1.16 -2.04; O 2.24 1.14 -0.98; O 2.09 -1.84 -0.03; O -1.39 1.53 2.10; O -1.13 -0.10 -2.84; In 2.48 1.46 1.12; O 1.54 0.42 2.69; O -0.21 -3.16 0.95; O -0.76 -1.42 3.09; In 2.70 -0.92 -1.99; O 1.11 2.94 1.51", "imaginary_wavenumber_cm⁻¹": 291}, "end": {"hydrogen_is": "H on metal", "hydrogen": [{"nearest_O_Å": 2.781, "its_metals": "In at 1.80 Å (5 O)", "Bader_charge_e": -0.42}]}, "end_over_the_start_eV": {"r²SCAN": 1.48, "HSE06": 1.48, "DD-PBE0": 1.48, "HISS": 1.5, "HSE06, relaxed": 1.47}, "barrier_eV": {"r²SCAN": 1.69, "HSE06": 1.74, "DD-PBE0": 1.75, "HISS": 1.86, "HSE06, relaxed": 1.75}, "barrier's_range_across_methods": {"eV": 0.17, "percent_of_their_mean": 10}, "zero-point_change_eV": -0.05, "rates": {"100 °C": {"prefactor_THz": 35.0, "log10_of_the_rate_per_second": {"r²SCAN": -9.3, "HSE06": -10.0, "DD-PBE0": -10.2, "HISS": -11.6, "HSE06, relaxed": -10.1}, "range_in_decades": 2.3, "H's_rate_over_D's": 1.6}, "250 °C": {"prefactor_THz": 27.0, "log10_of_the_rate_per_second": {"r²SCAN": -2.9, "HSE06": -3.4, "DD-PBE0": -3.5, "HISS": -4.5, "HSE06, relaxed": -3.4}, "range_in_decades": 1.6, "H's_rate_over_D's": 1.4}, "400 °C": {"prefactor_THz": 24.0, "log10_of_the_rate_per_second": {"r²SCAN": 0.7, "HSE06": 0.3, "DD-PBE0": 0.2, "HISS": -0.6, "HSE06, relaxed": 0.3}, "range_in_decades": 1.3, "H's_rate_over_D's": 1.3}}}]}], "note_on_the_runs": "A run of rough relaxations has up to four, with the time of all and the steps of the longest.", "run_times": ["rough r²SCAN relaxations of a search, in our DFT code, 9 runs (174 atoms): 331 to 503 s each on 8 vCPUs (AMD EPYC).", "rough r²SCAN bands, with their saddles and descents, in our DFT code, 17 runs (174 atoms): 287 to 1,845 s each on 8 vCPUs (AMD EPYC).", "r²SCAN saddle search and single point, in our DFT code, 3 runs (174 atoms): 318 to 395 s each on 8 vCPUs (AMD EPYC).", "single points in HSE06, DD-PBE0, HISS, with the search for lower states, in our DFT code, 6 runs (174 atoms): 41 to 56 s each on one H200.", "HSE06 saddle search and single point, in our DFT code, 3 runs (174 atoms): 35 to 40 s each on one H200.", "r²SCAN relaxation and single point, in our DFT code, 3 runs (174 atoms): 282 to 314 s each on 8 vCPUs (AMD EPYC).", "HSE06 relaxation and single point, in our DFT code, 3 runs (174 atoms): 23 to 27 s each on one H200.", "the whole cell's rough r²SCAN force constants, by finite differences, in our DFT code, 4 runs (174 atoms): 194 to 230 s each on one H200."]}